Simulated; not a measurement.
{"formula": "Pb2Cm2O7", "space_group": "Fd-3m", "property": "magnetic ground state among collinear orders", "method": {"name": "r²SCAN", "program": "dft", "known_error": "On compounds of Ce, Yb and the actinides in our tests, it told rightly whether a magnet has a net moment or is an antiferromagnet in 29 of 41, and gave moments to 30 of 43 that have no magnetic order."}, "notes": ["The moments are spins alone, and a site's is that within a sphere whose radius is about 0.4 of its atom's shortest bond.", "The values with spin–orbit coupling rest on a further run, with no atom moved and the spins started along c. All the others leave it out.", "Nearly all the compounds of Cm from which the hull is built are copies of like elements' compounds, so a missing competing phase is likelier than usual.", "The ground state's two gaps alone don't show whether spin–orbit coupling has inverted the bands.", "With spin–orbit coupling a gap in r²SCAN is usually too narrow, unless the bands are inverted, so it needn't be nearer the real one than the gap without."], "caution": "Some of these results are doubtful; see the notes after them.", "values": {"magnetic_order": "antiferromagnetic", "kind_of_order_is_decided_in_this_method": true, "net_moment_μB_per_formula_unit": 0.0, "site_moments_μB": {"Cm": [6.41, -6.41]}, "with_spin_orbit": {"sizes_of_spin_moments_μB": {"Cm": 6.23}}, "without_it_on_the_same_k_points": {"sizes_of_spin_moments_μB": {"Cm": 6.41}}, "list_of_orders": [{"order": "spins opposed in 2/3 of the Cm–Cm pairs at 3.84 Å and 1/3 at 6.65 Å", "energy_meV_per_magnetic_atom": -13.8}, {"order": "the ground state's order (spins opposed in 2/3 of the Cm–Cm pairs at 3.84 Å and 2/3 at 6.65 Å)", "energy_meV_per_magnetic_atom": -13.8}, {"order": "spins opposed in half of the Cm–Cm pairs at 3.84 Å and half at 6.65 Å", "energy_meV_per_magnetic_atom": -10.3}, {"order": "spins opposed in 1/3 of the Cm–Cm pairs at 3.84 Å and 2/3 at 6.65 Å", "energy_meV_per_magnetic_atom": -7.5}, {"order": "parallel spins", "energy_meV_per_magnetic_atom": 0}]}, "structure": {"origin_choice": 2, "cell": {"a": 10.855}, "sites": [["Pb", "16c", 0, 0, 0], ["Cm", "16d", 0.5, 0.5, 0.5], ["O", "8b", 0.375, 0.375, 0.375], ["O", "48f", 0.3431, 0.125, 0.125]], "relaxed_in": "r²SCAN", "starting_structure": "a guess, made by putting other elements into another crystal's structure, with its cell estimated from like compounds, by learned potentials and a fit to DFT's volumes"}, "ground_state": {"method": "r²SCAN", "program": "dft", "energy_above_hull_meV_per_atom": 0}, "notes_on_the_results": {"notes": ["By their coarse meshes of k-points, the list's energies can be several meV off.", "Spins are opposed in 2/3 of the Cm–Cm pairs at 3.84 Å. The spins form alternating (100) layers, 2.7 Å apart.", "This is the lowest state found from five collinear starts. The list's distances and energies, per Cm, are from rougher runs with fewer k-points, on the structure relaxed from parallel spins. With the full k-points, and relaxed only where that promised a gain, this state lies 13.7 meV per Cm below parallel spins. Relaxing this order promised next to no gain, so its structure is the one to which the parallel start relaxed.", "At its size, the gap in r²SCAN is typically 20 to 40% too narrow, by our tests, and can be under half the real one."]}}